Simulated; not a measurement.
{"series": "Diffusion of Pd along the Σ7 (321)[-111] symmetric tilt boundary of metals", "what_changes": "the host", "about": "These values are gathered from the members' own records, and the series may have further members that aren't given here. A pair of members is compared in the methods that have both. The methods disagree on it if two put it in opposite orders, each by more than any stated margin, and it's otherwise too close to tell if one is within that margin. Signs are counted likewise. A percentage is null where the mean size is within the margin. Agreement between methods doesn't show that they're right.", "quantities": [{"quantity": "activation energy in the easiest direction, in eV", "methods_and_checks": ["r²SCAN forms and saddles in the DFT code, from a learned potential's search, with the other methods as single points on those structures, scaled to their own lattices. They're at 0 K, with one defect in a small periodic cell. Each activation energy counts from the lowest state in its own cell, so a boundary that binds the mover can have a higher one than the crystal and still carry more. H, B, C, N and O were made to travel only as interstitials. This sort missed its lab check, of activation energies in metals. Differences between guests in one metal were off by 0.41 eV, or 148% of their measured size. Differences between metals' self-diffusion were off by 0.50 eV, or 54% of their measured size. Most guests' measurements are of the triple product, which includes segregation, and were compared with the route's top over the guest in the perfect crystal. The median of three of our higher-energy boundaries stood for a polycrystal. Each was taken in its easiest direction, though a real polycrystal needs the harder ones too."], "members": [{"member": "Cu (fcc)", "r²SCAN": 1.28, "PBEsol": 1.36, "RPBE": 1.1}, {"member": "Au (fcc)", "r²SCAN": 0.94, "PBEsol": 1.06, "RPBE": 0.82}], "agreement": {"margin": 0.05, "all methods": {"on_each_member's_sign": {"agree": 2, "disagree": 0}, "on_each_pair's_order": {"agree": 1, "disagree": 0}}, "PBEsol against r²SCAN": {"on_each_member's_sign": {"agree": 2, "disagree": 0}, "on_each_pair's_order": {"agree": 1, "disagree": 0}, "mean_difference": 0.1, "mean_absolute_difference_as_percent_of_the_mean_size": 9.0, "mean_absolute_difference_in_changes_between_members_as_percent_of_their_mean_size": 11.8}, "RPBE against r²SCAN": {"on_each_member's_sign": {"agree": 2, "disagree": 0}, "on_each_pair's_order": {"agree": 1, "disagree": 0}, "mean_difference": -0.15, "mean_absolute_difference_as_percent_of_the_mean_size": 13.5, "mean_absolute_difference_in_changes_between_members_as_percent_of_their_mean_size": 17.6}}}, {"quantity": "segregation energy of the lowest state, in eV (negative where it's bound)", "methods_and_checks": ["r²SCAN forms and saddles in the DFT code, from a learned potential's search, with the other methods as single points on those structures, scaled to their own lattices. They're at 0 K, with one defect in a small periodic cell. Each activation energy counts from the lowest state in its own cell, so a boundary that binds the mover can have a higher one than the crystal and still carry more. H, B, C, N and O were made to travel only as interstitials. This sort missed its lab check, of activation energies in metals. Differences between guests in one metal were off by 0.41 eV, or 148% of their measured size. Differences between metals' self-diffusion were off by 0.50 eV, or 54% of their measured size. Most guests' measurements are of the triple product, which includes segregation, and were compared with the route's top over the guest in the perfect crystal. The median of three of our higher-energy boundaries stood for a polycrystal. Each was taken in its easiest direction, though a real polycrystal needs the harder ones too."], "members": [{"member": "Cu (fcc)", "r²SCAN": -0.31, "PBEsol": -0.3, "RPBE": -0.22}, {"member": "Au (fcc)", "r²SCAN": 0.05, "PBEsol": 0.03, "RPBE": 0.04}], "agreement": {"margin": 0.05, "all methods": {"on_each_member's_sign": {"agree": 1, "disagree": 0, "too_close_to_tell": 1}, "on_each_pair's_order": {"agree": 1, "disagree": 0}}, "PBEsol against r²SCAN": {"on_each_member's_sign": {"agree": 1, "disagree": 0, "too_close_to_tell": 1}, "on_each_pair's_order": {"agree": 1, "disagree": 0}, "mean_difference": -0.005, "mean_absolute_difference_as_percent_of_the_mean_size": 8.3, "mean_absolute_difference_in_changes_between_members_as_percent_of_their_mean_size": 8.3}, "RPBE against r²SCAN": {"on_each_member's_sign": {"agree": 1, "disagree": 0, "too_close_to_tell": 1}, "on_each_pair's_order": {"agree": 1, "disagree": 0}, "mean_difference": 0.04, "mean_absolute_difference_as_percent_of_the_mean_size": 27.8, "mean_absolute_difference_in_changes_between_members_as_percent_of_their_mean_size": 27.8}}}, {"quantity": "activation energy in the easiest direction less the perfect crystal's, in eV", "methods_and_checks": ["r²SCAN forms and saddles in the DFT code, from a learned potential's search, with the other methods as single points on those structures, scaled to their own lattices. They're at 0 K, with one defect in a small periodic cell. Each activation energy counts from the lowest state in its own cell, so a boundary that binds the mover can have a higher one than the crystal and still carry more. H, B, C, N and O were made to travel only as interstitials. This sort missed its lab check, of activation energies in metals. Differences between guests in one metal were off by 0.41 eV, or 148% of their measured size. Differences between metals' self-diffusion were off by 0.50 eV, or 54% of their measured size. Most guests' measurements are of the triple product, which includes segregation, and were compared with the route's top over the guest in the perfect crystal. The median of three of our higher-energy boundaries stood for a polycrystal. Each was taken in its easiest direction, though a real polycrystal needs the harder ones too."], "members": [{"member": "Cu (fcc)", "r²SCAN": -0.79, "PBEsol": -0.84, "RPBE": -0.72}, {"member": "Au (fcc)", "r²SCAN": -0.44, "PBEsol": -0.7, "RPBE": -0.36}], "agreement": {"margin": 0.05, "all methods": {"on_each_member's_sign": {"agree": 2, "disagree": 0}, "on_each_pair's_order": {"agree": 1, "disagree": 0}}, "PBEsol against r²SCAN": {"on_each_member's_sign": {"agree": 2, "disagree": 0}, "on_each_pair's_order": {"agree": 1, "disagree": 0}, "mean_difference": -0.155, "mean_absolute_difference_as_percent_of_the_mean_size": 25.2, "mean_absolute_difference_in_changes_between_members_as_percent_of_their_mean_size": 60.0}, "RPBE against r²SCAN": {"on_each_member's_sign": {"agree": 2, "disagree": 0}, "on_each_pair's_order": {"agree": 1, "disagree": 0}, "mean_difference": 0.075, "mean_absolute_difference_as_percent_of_the_mean_size": 12.2, "mean_absolute_difference_in_changes_between_members_as_percent_of_their_mean_size": 2.9}}}, {"quantity": "activation energy of that mover's dilute flux in the easiest direction less the perfect crystal's, in eV (with the segregation energy counted)", "methods_and_checks": ["r²SCAN forms and saddles in the DFT code, from a learned potential's search, with the other methods as single points on those structures, scaled to their own lattices. They're at 0 K, with one defect in a small periodic cell. Each activation energy counts from the lowest state in its own cell, so a boundary that binds the mover can have a higher one than the crystal and still carry more. H, B, C, N and O were made to travel only as interstitials. This sort missed its lab check, of activation energies in metals. Differences between guests in one metal were off by 0.41 eV, or 148% of their measured size. Differences between metals' self-diffusion were off by 0.50 eV, or 54% of their measured size. Most guests' measurements are of the triple product, which includes segregation, and were compared with the route's top over the guest in the perfect crystal. The median of three of our higher-energy boundaries stood for a polycrystal. Each was taken in its easiest direction, though a real polycrystal needs the harder ones too."], "members": [{"member": "Cu (fcc)", "r²SCAN": -1.1, "PBEsol": -1.15, "RPBE": -0.94}, {"member": "Au (fcc)", "r²SCAN": -0.4, "PBEsol": -0.66, "RPBE": -0.32}], "agreement": {"margin": 0.05, "all methods": {"on_each_member's_sign": {"agree": 2, "disagree": 0}, "on_each_pair's_order": {"agree": 1, "disagree": 0}}, "PBEsol against r²SCAN": {"on_each_member's_sign": {"agree": 2, "disagree": 0}, "on_each_pair's_order": {"agree": 1, "disagree": 0}, "mean_difference": -0.155, "mean_absolute_difference_as_percent_of_the_mean_size": 20.7, "mean_absolute_difference_in_changes_between_members_as_percent_of_their_mean_size": 30.0}, "RPBE against r²SCAN": {"on_each_member's_sign": {"agree": 2, "disagree": 0}, "on_each_pair's_order": {"agree": 1, "disagree": 0}, "mean_difference": 0.12, "mean_absolute_difference_as_percent_of_the_mean_size": 16.0, "mean_absolute_difference_in_changes_between_members_as_percent_of_their_mean_size": 11.4}}}]}